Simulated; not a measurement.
{"property": "local vibrational modes of a defect", "host": "hexagonal La₂O₃", "formula": "La2O3", "defect": "N on a site of O", "symbol": "N_O", "charge": "-1", "space_group_of_the_host": "P-3m1", "series": ["Local modes of an atom on a site of O in hexagonal La₂O₃", "Local modes of N_O in hexagonal La₂O₃, by charge", "Local modes of N_O(-1) across hosts"], "method": "Every value is calculated by DFT, and not measured, in the plane-wave PAW program VASP 6.6.1, and is in the meta-GGA r²SCAN unless it's under another method's name. The cell has 70 sites, on the lattice of r²SCAN in our DFT code, with one mean-value k-point, a cutoff of 500 eV and the PAW files La_GW, N_GW_new and O_GW_new. Its charge has a uniform background, and its forces no correction for that. Each run began with a rough one in PBEsol, from neutral atoms, whose mismatch in charge can set off a BRMIX warning there. The form and spin that it starts from were the lowest at this charge in HSE06, in a search of many sites, shapes and spins in our DFT code, on an earlier build, in which this charge is stable for some Fermi levels. That leaves out states whose carrier spreads into the host's bands. Such a search misses a lower form in about 4% of cases. r²SCAN relaxed that start, and moved the light atom (N#1) by ±0.02 Å along three axes. The other force constants began as the perfect supercell's in r²SCAN, with guessed springs for new bonds. Those that a local mode needs were then calculated, by further moves along it, until at least 95% of it lay along calculated moves. That analysis is by our own code. To compare methods, the screened hybrid HSE06 and the GGAs PBEsol and RPBE were each set to relax the defect in that cell, and to move it there along the highest of those modes, up to three (only the highest of a degenerate set), allowing for a small change in their shape. All keep that one lattice. Each method's own would change its values. There is no dispersion term, spin–orbit coupling, temperature or zero-point expansion of the lattice.", "lab_check": "For modes of heavier atoms, r²SCAN passed a check against 45 measured lines in semiconductors, with none in an oxide. It found no mode for one. Its harmonic values of the rest were 2.0% off on average and 9% at worst, and its changes between defects in one host were 8% off, with the right sign in 269 of the 270 that were over 3%. HSE06 was about 2% off, and PBEsol and RPBE 3 to 4% too low. Over both H and heavier atoms, 45 isotope shifts were 4.6% off. Most of the measured lines were read in abstracts, reviews and tables, and no mode in a gap of the host's bands was among them.", "known_error": "In 95 defects in oxides, nitrides and other crystals with wide gaps, a cell of about twice this size changed local modes by 0.5% on average and 2.6% at most, but for one that relaxed otherwise. A 2×2×2 k-mesh changed those of about 120 defects by 0.2% on average and 3% at most. Harder PAW files at 950 eV changed 115 defects' modes by 0.5% on average and 7% at most. Moving every atom changed three defects' by at most 0.2%. A mode near a band's edge can count as local in one cell and not in another, and one can be missed if it's weakly localised, above all in a gap, or if it lies mostly on a displaced neighbour. Under 1,000 cm⁻¹ HSE06's values, which come from its forces, are now and then rough. ", "definitions": "A local mode here lies outside the perfect crystal's phonon bands (over 1% above their top, or in a gap and 2.5% clear of them), and has at least 30% of its kinetic energy on the light atoms and their neighbours. The defect's other atoms may have modes of their own, which are given apart, and only where they were calculated and lie over 2% above the bands. The point group is that of the atoms within about 3 Å of the defect, to 0.05 Å. Modes that it makes degenerate are given as one, at their mean, since the cell's shape and its k-points can split them, and can lower the point group too. Wavenumbers are harmonic unless they're called anharmonic, and are for each element's commonest isotope. Whether a mode shows in infrared absorption or Raman scattering isn't calculated. A light atom's force constants and own wavenumbers are with every other atom held, along its three principal axes, and aren't lines of a spectrum. Its quartiles are those of the wavenumbers among which its kinetic energy along that axis is shared once all atoms move. Inside the host's bands these are rough, since they rest mostly on the perfect crystal's force constants, and are no sharp lines. A small v is a vacancy.", "structure_in_r²SCAN": {"shape": "One N lies on a 4-fold site of O, with 4 La at 2.33 to 2.39 Å and 3 O at 2.96 Å.", "point_group": "C3v", "atoms_Å": {"N#1": "0.000 0.000 0.000", "La#2": "1.942 -1.119 0.626", "La#3": "-1.943 -1.118 0.630", "La#4": "-0.002 2.243 0.627", "La#5": "0.000 0.001 -2.387"}, "largest_force_left_eV/Å": 0.002}, "electrons_in_r²SCAN": {"net_spin_μB": 0, "least_gap_within_one_spin_at_the_k_point_eV": 3.6, "energies_of_other_net_spins_above_it_unrelaxed_eV": {"2 μB": 3.66}}, "top_of_the_host's_phonon_bands_in_r²SCAN": "552 cm⁻¹, from the force constants of a perfect cell of 120 sites. Those lack the long-range field of the longest longitudinal optical waves, which may lie higher, or in a gap. Without that field a gap among the optical bands can also close, and a mode in it then isn't listed.", "local_modes": [{"r²SCAN_wavenumber_cm⁻¹": 559, "degeneracy": 2, "split_in_this_cell_into_cm⁻¹": [560, 559], "lies": "1% above the host's phonon bands, but so near them that the longest longitudinal optical waves, which the cell lacks, may reach it", "shares_of_its_kinetic_energy": {"N#1": 0.57}, "isotopes_in_r²SCAN": [{"change": "¹⁵N in place of ¹⁴N at N#1", "no_value": "It then mixes with other modes, or no longer counts as local."}], "by_method_cm⁻¹": {"r²SCAN": 560, "HSE06": 566, "PBEsol": 542, "RPBE": 548}, "methods'_range_as_%_of_their_mean": 4.3}], "light_atoms_in_r²SCAN": [{"atom": "N#1", "neighbours_Å": {"La#2": 2.327, "La#3": 2.329, "La#4": 2.329, "La#5": 2.387}, "principal_axes": [{"axis": "-0.83 0.56 -0.01", "force_constant_eV/Å²": 12.3, "own_wavenumber_cm⁻¹": 489, "quartiles_cm⁻¹": [400, 560, 560]}, {"axis": "0.56 0.83 -0.01", "force_constant_eV/Å²": 12.3, "own_wavenumber_cm⁻¹": 489, "quartiles_cm⁻¹": [400, 560, 560]}, {"axis": "-0.01 0.01 1.00", "force_constant_eV/Å²": 9.52, "own_wavenumber_cm⁻¹": 430, "quartiles_cm⁻¹": [370, 400, 550]}]}], "bonds_by_method_Å": {"mean from N#1 to La#2, La#3, La#4 and La#5": {"r²SCAN": 2.343, "HSE06": 2.336, "PBEsol": 2.34, "RPBE": 2.339}}, "host_crystal": {"primitive_cell_Å": ["3.9352 0.0000 0.0000", "-1.9676 3.4080 0.0000", "0.0000 0.0000 6.1270"], "supercell_matrices": {"70 sites": [[2, -1, 0], [-1, -3, -1], [1, 3, -1]]}}, "run_times": ["r²SCAN relaxation, force constants and local modes, in VASP, in the small cell (70 atoms): 4,739 s on 16 vCPUs (AMD EPYC).", "HSE06 relaxation and displacements, in VASP, in the small cell (70 atoms): 1,594 s on 32 vCPUs (Intel Xeon).", "PBEsol relaxation and displacements, in VASP, in the small cell (70 atoms): 1,008 s on 16 vCPUs (AMD EPYC).", "RPBE relaxation and displacements, in VASP, in the small cell (70 atoms): 516 s on 16 vCPUs (Intel Xeon).", "r²SCAN single point at another spin, in VASP, in the small cell (70 atoms): 673 s on 16 vCPUs (AMD EPYC)."]}